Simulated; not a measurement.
{"material": "P4/mmm TiAl(001) on Pmn2₁ Cu₂MgSiSe₄(110)", "family": "metals on semiconductors and insulators", "design": {"substrate": "Cu2MgSiSe4", "film": "TiAl", "fit": 1}, "method": "One abrupt interface between two stoichiometric slabs in vacuum, at 0 K, with the film strained to the substrate. Each crystal was relaxed beforehand in r²SCAN+rVV10 in VASP. The learned potential PET-MAD ranked its faces and endings, and with D3 chose the arrangement, and but for a ferromagnet set the film's thinning and inner displacements and each slab's far face, which DFT holds as they are. r²SCAN+rVV10 in our DFT code (PAW, 480 eV, dipole correction) relaxed up to 6 Å on each side of the interface, and the same atoms of each slab alone, for up to three pairs of endings. The values are those of the pair with the highest work of separation less what its two cuts cost in the potential. Band edges are those of the unstrained bulk crystals in HSE06, plus any spin–orbit shift from r²SCAN in VASP, lined up by the atoms' potentials in each slab's middle, and followed to the interface along any field there.", "check_against_measurements": {"summary": "The barriers were compared with published measurements on 249 pairs, whatever face was measured and with a pair's two barriers related by its measured gap, and were 0.45 eV off for electrons and 0.53 for holes (root mean square), with the largest misses on wide gaps. Their differences between two substrates under one metal beat predicting none, though for electrons only narrowly without the gaps of over 5 eV, but those between two metals on one substrate didn't: they were 0.44 eV off against 0.38, though 70% of those measured at 0.2 eV or more had the right sign. The works were compared with those of 62 pairs, mostly from liquid drops on ceramics or glass and then raised by 28% (the median by which the solid metals' calculated surface energies exceed their liquids' measured surface tensions), and were 0.76 J/m² too high on average, most of all on nitrides, SiC and diamond, and their differences were worse than predicting none (1.04 against 0.54 J/m²). The dipole is unchecked. Where two metals' barriers were calculated to differ by 0.65 eV or more, the measured difference was typically a third of that, so a ranking of metals is the calculation's, and may not hold in real contacts. The 25 electron barriers that were calculated at 0.6 eV or less, with 1.5 eV or more for holes, were 0.5 eV too low on average. About a fifth of the library was added after this comparison: most of its magnets, ordered alloys and semimetals, every crystal of over 24 atoms, and those with Pr, Nd or a noble gas. Eleven electron barriers with those metals, seven of them Cr's, were then 0.77 eV off, or 0.43 without Cr on BN, which was 2.2 eV too low. Three more were stopped unfinished.", "properties": {"electron barrier": {"bar": "missed, with an error in a change of substrate of 0.63 eV, against a bar of 0.40 and 1.31 for predicting no change", "least_change_taken_as_resolved": "0.65 eV"}, "hole barrier": {"bar": "missed, with an error in a change of substrate of 0.80 eV, against a bar of 0.40 and 1.71 for predicting no change", "least_change_taken_as_resolved": "0.8 eV"}}, "failed": {"a barrier's change between two metals on one substrate": "an error of 0.44 eV, against a bar of 0.40 and 0.38 for predicting no change", "work of separation": "an error in a change of 1.04 J/m², against a bar of 0.45 and 0.54 for predicting no change"}}, "warnings": ["Nothing tests whether the two crystals would react, or whether this interface could be grown. Other faces, endings or oxygen contents can give very different values."], "caution": "Some of these results are doubtful; see the notes after them.", "substrate": {"formula": "Cu2MgSiSe4", "space_group": "Pmn2_1", "lattice_lengths_A": [7.916, 6.763, 6.495], "face": "(110)", "cells_in_the_ending": 1, "outer_planes_before_relaxing": "MgSe, CuSe at 0.4 Å, CuSe at 1.3 Å, SiSe at 1.8 Å", "hse06_gap_eV": 2.12, "spin_orbit_coupling_included": true, "bare_ionisation_energy_eV": 5.66, "bare_electron_affinity_eV": 3.54}, "film": {"formula": "TiAl", "space_group": "P4/mmm", "lattice_lengths_A": [2.806, 2.806, 4.061], "face": "(001)", "cells_in_the_ending": 1, "outer_planes_before_relaxing": "Ti, Al at 2.0 Å", "bare_work_function_eV": 4.57}, "fit": "17 cells of TiAl(001) on 2 of Cu₂MgSiSe₄(110), with [120] along [001], in 135.2 Å² and 262 atoms; the film is strained by +4.8% and −3.6% in the plane and −1.0% along its normal", "values": {"electron_barrier_eV": 1.09, "hole_barrier_eV": 1.02, "work_of_separation_J_per_m2": 2.85, "shortest_distance_across_A": 2.53, "interface_dipole_eV": -0.06}, "standard_errors": {}, "definitions": {"electron_barrier_eV": "The substrate's conduction edge less the Fermi level.", "hole_barrier_eV": "The Fermi level less the substrate's valence edge.", "work_of_separation_J_per_m2": "The energy to part the interface into two relaxed slabs, with the film still strained.", "shortest_distance_across_A": "The shortest distance between an atom of the substrate and one of the film.", "interface_dipole_eV": "How far joining raises the film's levels against the substrate's, from where a common vacuum level puts them."}, "search": ["the learned potential PET-MAD, with D3's dispersion, relaxed 32 placings of 2 pairs of endings, and has a work of separation of 2.94 J/m² for this one", "Cu₂MgSiSe₄ ends, before relaxing and in one cell of its face, in MgSe, CuSe at 0.4 Å, CuSe at 1.3 Å, SiSe at 1.8 Å", "TiAl ends, before relaxing and in one cell of its face, in Ti, Al at 2.0 Å"], "other_endings": [], "bonding": "shortest distance across 2.53 Å (Ti–Se, the film's atom first); contacts within 1.17 times their covalent radii and 0.7 Å of both atoms' shortest: Ti–Se 22.9 per nm² at 2.53–3.05 Å, Ti–Si 5.9 per nm² at 2.53–2.88 Å, Ti–Cu 11.8 per nm² at 2.58–2.98 Å, Ti–Mg 3.0 per nm² at 3.09–3.38 Å", "structure": {"cell_A": [[6.495, 0.0, 0.0], [0.0, 20.823, 0.0], [0.0, 0.0, 50.4]], "symbols": "Mg Se Cu Se Cu Se Si Se Se Si Se Cu Se Cu Se Mg Mg Se Cu Se Cu Se Si Se Se Si Se Cu Se Cu Se Mg Mg Se Cu Se Cu Se Si Se Se Si Se Cu Se Cu Se Mg Mg Se Cu Se Cu Se Si Se Se Si Se Cu Se Cu Se Mg Mg Se Cu Se Cu Se Si Se Se Si Se Cu Se Cu Se Mg Mg Se Cu Se Cu Se Si Se Se Si Se Cu Se Cu Se Mg Mg Se Cu Se Cu Se Si Se Se Si Se Cu Se Cu Se Mg Mg Se Cu Se Cu Se Si Se Se Si Se Cu Se Cu Se Mg Mg Se Cu Se Cu Se Si Se Se Si Se Cu Se Cu Se Mg Mg Se Cu Se Cu Se Si Se Se Si Se Cu Se Cu Se Mg Al Ti Al Ti Al Ti Al Ti Al Ti Al Ti Al Ti Al Ti Al Ti Al Ti Al Ti Al Ti Al Ti Al Ti Al Ti Al Ti Al Ti Al Ti Al Ti Al Ti Al Ti Al Ti Al Ti Al Ti Al Ti Al Ti Al Ti Al Ti Al Ti Al Ti Al Ti Al Ti Al Ti Al Ti Al Ti Al Ti Al Ti Al Ti Al Ti Al Ti Al Ti Al Ti Al Ti Al Ti Al Ti Al Ti Al Ti Al Ti Al Ti Al Ti Al Ti", "substrate_atoms": 160, "positions_from_the_learned_potential_A": [[6.12, 7.32, 8.3], [3.87, 6.82, 7.28], [3.12, 8.77, 8.33], [0.9, 9.46, 7.85], [6.1, 3.32, 9.23], [3.95, 3.35, 8.43], [3.26, 5.42, 8.97], [0.95, 5.29, 9.03], [4.3, 10.22, 9.76], [0.1, 10.11, 9.87], [0.98, 1.76, 10.28], [3.43, 2.02, 10.3], [4.07, 6.18, 11.03], [6.49, 6.36, 10.97], [0.73, 8.61, 11.51], [3.32, 8.62, 11.52], [0.08, 2.63, 12.5], [3.99, 2.6, 12.54], [3.24, 4.85, 12.91], [0.86, 5.07, 12.91], [6.49, 9.43, 13.65], [4.1, 9.46, 13.86], [3.3, 1.18, 14.2], [1.01, 1.09, 14.3], [4.26, 5.82, 14.86], [0.06, 5.74, 14.96], [0.86, 7.86, 15.3], [3.24, 7.9, 15.51], [4.1, 1.85, 16.25], [6.49, 2.06, 16.25], [0.74, 4.32, 16.62], [3.33, 4.29, 16.66], [0.08, 8.65, 17.64], [3.99, 8.61, 17.68], [3.24, 0.46, 18.05], [0.86, 0.68, 18.05], [6.49, 5.03, 18.79], [4.1, 5.07, 19.0], [3.3, 7.2, 19.35], [1.01, 7.11, 19.44], [4.26, 1.43, 20.0], [0.06, 1.35, 20.1], [0.86, 3.47, 20.44], [3.24, 3.51, 20.65], [4.1, 7.87, 21.39], [6.49, 8.08, 21.39], [0.74, 10.34, 21.76], [3.33, 10.3, 21.8], [0.08, 4.26, 22.78], [3.99, 4.22, 22.83], [3.24, 6.48, 23.19], [0.86, 6.7, 23.2], [6.49, 0.64, 23.93], [4.1, 0.68, 24.14], [3.3, 2.8, 24.49], [1.01, 2.72, 24.59], [4.26, 7.45, 25.14], [0.06, 7.37, 25.24], [0.86, 9.49, 25.58], [3.24, 9.53, 25.79], [4.1, 3.47, 26.53], [6.49, 3.69, 26.53], [0.67, 5.95, 26.96], [3.26, 5.92, 26.96], [0.15, 10.83, 27.68], [4.1, 10.28, 28.15], [2.8, 1.97, 27.89], [0.71, 2.51, 28.62], [6.23, 6.85, 29.01], [3.88, 6.58, 29.4], [3.09, 8.8, 29.83], [0.93, 8.91, 29.16], [4.75, 2.88, 31.34], [1.37, 4.06, 31.6], [0.3, 6.15, 31.42], [3.56, 5.15, 31.35], [5.4, 8.9, 31.65], [1.79, 9.97, 31.35], [6.49, 0.21, 31.49], [2.23, 1.68, 30.64], [6.12, 17.73, 8.3], [3.87, 17.23, 7.28], [3.12, 19.18, 8.33], [0.9, 19.87, 7.85], [6.1, 13.73, 9.23], [3.95, 13.76, 8.43], [3.26, 15.84, 8.97], [0.95, 15.7, 9.03], [4.3, 20.63, 9.76], [0.1, 20.52, 9.87], [0.98, 12.17, 10.28], [3.43, 12.43, 10.3], [4.07, 16.59, 11.03], [6.49, 16.77, 10.97], [0.73, 19.02, 11.51], [3.32, 19.03, 11.52], [0.08, 13.04, 12.5], [3.99, 13.01, 12.54], [3.24, 15.26, 12.91], [0.86, 15.48, 12.91], [6.49, 19.84, 13.65], [4.1, 19.88, 13.86], [3.3, 11.59, 14.2], [1.01, 11.5, 14.3], [4.26, 16.24, 14.86], [0.06, 16.15, 14.96], [0.86, 18.27, 15.3], [3.24, 18.31, 15.51], [4.1, 12.26, 16.25], [6.49, 12.47, 16.25], [0.74, 14.73, 16.62], [3.33, 14.7, 16.66], [0.08, 19.06, 17.64], [3.99, 19.03, 17.68], [3.24, 10.87, 18.05], [0.86, 11.09, 18.05], [6.49, 15.45, 18.79], [4.1, 15.48, 19.0], [3.3, 17.61, 19.35], [1.01, 17.52, 19.44], [4.26, 11.84, 20.0], [0.06, 11.76, 20.1], [0.86, 13.88, 20.44], [3.24, 13.92, 20.65], [4.1, 18.28, 21.39], [6.49, 18.49, 21.39], [0.74, 20.75, 21.76], [3.33, 20.72, 21.8], [0.08, 14.67, 22.78], [3.99, 14.63, 22.83], [3.24, 16.89, 23.19], [0.86, 17.11, 23.2], [6.49, 11.05, 23.93], [4.1, 11.09, 24.14], [3.3, 13.21, 24.49], [1.01, 13.13, 24.59], [4.26, 17.86, 25.14], [0.06, 17.78, 25.24], [0.86, 19.9, 25.58], [3.24, 19.94, 25.79], [4.1, 13.88, 26.53], [6.49, 14.1, 26.53], [0.68, 16.31, 26.89], [3.21, 16.25, 26.79], [0.15, 0.19, 27.84], [4.05, 0.02, 27.91], [2.86, 12.26, 27.93], [0.79, 13.08, 28.5], [0.02, 16.41, 29.51], [4.21, 17.23, 28.96], [3.18, 19.2, 29.2], [0.99, 18.91, 29.02], [3.61, 13.62, 31.26], [5.77, 15.07, 31.3], [1.97, 16.36, 31.49], [4.81, 17.23, 31.35], [3.44, 19.81, 31.53], [0.55, 18.47, 31.35], [0.48, 12.14, 31.49], [4.39, 11.2, 30.7], [2.77, 7.58, 43.12], [0.86, 8.2, 41.21], [2.77, 7.59, 39.19], [0.86, 8.2, 37.2], [2.81, 7.62, 35.23], [0.86, 8.14, 33.29], [3.92, 5.14, 43.12], [2.01, 5.75, 41.21], [3.92, 5.14, 39.19], [2.0, 5.75, 37.19], [3.94, 5.15, 35.24], [2.03, 5.78, 33.41], [0.1, 6.36, 43.12], [4.68, 6.97, 41.21], [0.1, 6.36, 39.19], [4.68, 6.98, 37.24], [0.04, 6.34, 35.24], [4.68, 6.97, 33.22], [5.06, 2.69, 43.12], [3.15, 3.3, 41.21], [5.06, 2.69, 39.19], [3.14, 3.3, 37.21], [5.05, 2.69, 35.21], [3.1, 3.35, 33.25], [1.24, 3.91, 43.12], [5.83, 4.52, 41.21], [1.24, 3.91, 39.19], [5.81, 4.51, 37.23], [1.19, 3.9, 35.25], [5.74, 4.53, 33.21], [3.54, 19.83, 43.12], [1.63, 20.45, 41.21], [3.53, 19.84, 39.19], [1.63, 20.45, 37.17], [3.57, 19.88, 35.19], [1.65, 20.48, 33.27], [6.21, 0.24, 43.12], [4.3, 0.85, 41.21], [6.21, 0.24, 39.19], [4.3, 0.86, 37.21], [6.2, 0.27, 35.19], [4.36, 0.92, 33.11], [2.39, 1.46, 43.12], [0.48, 2.08, 41.21], [2.39, 1.46, 39.19], [0.47, 2.06, 37.22], [2.4, 1.49, 35.18], [0.45, 2.18, 33.15], [4.68, 17.38, 43.12], [2.77, 18.0, 41.21], [4.68, 17.39, 39.19], [2.76, 18.0, 37.18], [4.66, 17.38, 35.19], [2.74, 18.0, 33.27], [0.86, 18.61, 43.12], [5.45, 19.22, 41.21], [0.86, 18.61, 39.19], [5.44, 19.23, 37.2], [0.83, 18.61, 35.18], [5.43, 19.24, 33.2], [3.15, 13.71, 43.12], [1.24, 14.32, 41.21], [3.15, 13.71, 39.19], [1.25, 14.33, 37.24], [3.14, 13.7, 35.17], [1.23, 14.28, 33.0], [5.83, 14.93, 43.12], [3.92, 15.55, 41.21], [5.83, 14.94, 39.19], [3.9, 15.54, 37.19], [5.85, 14.93, 35.2], [3.88, 15.52, 33.21], [2.01, 16.16, 43.12], [0.1, 16.77, 41.21], [2.01, 16.16, 39.19], [0.09, 16.77, 37.19], [1.97, 16.12, 35.2], [0.02, 16.77, 33.25], [4.3, 11.26, 43.12], [2.39, 11.87, 41.21], [4.3, 11.26, 39.19], [2.41, 11.89, 37.22], [4.29, 11.25, 35.19], [2.47, 11.87, 33.15], [0.48, 12.48, 43.12], [5.06, 13.1, 41.21], [0.48, 12.49, 39.19], [5.08, 13.1, 37.18], [0.57, 12.52, 35.2], [5.17, 13.07, 33.26], [5.45, 8.81, 43.12], [3.54, 9.42, 41.21], [5.44, 8.81, 39.19], [3.54, 9.43, 37.22], [5.41, 8.78, 35.24], [3.47, 9.42, 33.2], [1.63, 10.03, 43.12], [6.21, 10.65, 41.21], [1.62, 10.04, 39.19], [6.22, 10.65, 37.18], [1.68, 10.06, 35.21], [6.25, 10.59, 33.35]], "relaxed_positions_A": [[6.12, 7.32, 8.3], [3.87, 6.82, 7.28], [3.12, 8.77, 8.33], [0.9, 9.46, 7.85], [6.1, 3.32, 9.23], [3.95, 3.35, 8.43], [3.26, 5.42, 8.97], [0.95, 5.29, 9.03], [4.3, 10.22, 9.76], [0.1, 10.11, 9.87], [0.98, 1.76, 10.28], [3.43, 2.02, 10.3], [4.07, 6.18, 11.03], [6.49, 6.36, 10.97], [0.73, 8.61, 11.51], [3.32, 8.62, 11.52], [0.08, 2.63, 12.5], [3.99, 2.6, 12.54], [3.24, 4.85, 12.91], [0.86, 5.07, 12.91], [6.49, 9.43, 13.65], [4.1, 9.46, 13.86], [3.3, 1.18, 14.2], [1.01, 1.09, 14.3], [4.26, 5.82, 14.86], [0.06, 5.74, 14.96], [0.86, 7.86, 15.3], [3.24, 7.9, 15.51], [4.1, 1.85, 16.25], [6.49, 2.06, 16.25], [0.74, 4.32, 16.62], [3.33, 4.29, 16.66], [0.08, 8.65, 17.64], [3.99, 8.61, 17.68], [3.24, 0.46, 18.05], [0.86, 0.68, 18.05], [6.49, 5.03, 18.79], [4.1, 5.07, 19.0], [3.3, 7.2, 19.35], [1.01, 7.11, 19.44], [4.26, 1.43, 20.0], [0.06, 1.35, 20.1], [0.86, 3.47, 20.44], [3.24, 3.51, 20.65], [4.1, 7.87, 21.39], [6.49, 8.08, 21.39], [0.74, 10.34, 21.76], [3.33, 10.3, 21.8], [0.08, 4.26, 22.78], [3.99, 4.22, 22.83], [3.24, 6.48, 23.19], [0.86, 6.7, 23.2], [6.49, 0.64, 23.93], [4.1, 0.68, 24.14], [3.3, 2.8, 24.49], [1.01, 2.72, 24.59], [4.26, 7.45, 25.14], [0.06, 7.37, 25.24], [0.86, 9.49, 25.58], [3.24, 9.53, 25.79], [4.1, 3.47, 26.53], [6.49, 3.69, 26.53], [0.67, 5.95, 26.95], [3.27, 5.92, 26.97], [0.18, 10.8, 27.7], [4.12, 10.27, 28.12], [2.8, 1.97, 27.89], [0.7, 2.51, 28.58], [6.19, 6.84, 28.98], [3.87, 6.59, 29.4], [3.1, 8.81, 29.81], [0.92, 8.88, 29.2], [4.69, 2.92, 31.3], [1.36, 4.07, 31.61], [0.26, 6.13, 31.45], [3.54, 5.15, 31.39], [5.38, 8.88, 31.69], [1.79, 9.94, 31.36], [6.49, 0.26, 31.54], [2.2, 1.73, 30.64], [6.12, 17.73, 8.3], [3.87, 17.23, 7.28], [3.12, 19.18, 8.33], [0.9, 19.87, 7.85], [6.1, 13.73, 9.23], [3.95, 13.76, 8.43], [3.26, 15.84, 8.97], [0.95, 15.7, 9.03], [4.3, 20.63, 9.76], [0.1, 20.52, 9.87], [0.98, 12.17, 10.28], [3.43, 12.43, 10.3], [4.07, 16.59, 11.03], [6.49, 16.77, 10.97], [0.73, 19.02, 11.51], [3.32, 19.03, 11.52], [0.08, 13.04, 12.5], [3.99, 13.01, 12.54], [3.24, 15.26, 12.91], [0.86, 15.48, 12.91], [6.49, 19.84, 13.65], [4.1, 19.88, 13.86], [3.3, 11.59, 14.2], [1.01, 11.5, 14.3], [4.26, 16.24, 14.86], [0.06, 16.15, 14.96], [0.86, 18.27, 15.3], [3.24, 18.31, 15.51], [4.1, 12.26, 16.25], [6.49, 12.47, 16.25], [0.74, 14.73, 16.62], [3.33, 14.7, 16.66], [0.08, 19.06, 17.64], [3.99, 19.03, 17.68], [3.24, 10.87, 18.05], [0.86, 11.09, 18.05], [6.49, 15.45, 18.79], [4.1, 15.48, 19.0], [3.3, 17.61, 19.35], [1.01, 17.52, 19.44], [4.26, 11.84, 20.0], [0.06, 11.76, 20.1], [0.86, 13.88, 20.44], [3.24, 13.92, 20.65], [4.1, 18.28, 21.39], [6.49, 18.49, 21.39], [0.74, 20.75, 21.76], [3.33, 20.72, 21.8], [0.08, 14.67, 22.78], [3.99, 14.63, 22.83], [3.24, 16.89, 23.19], [0.86, 17.11, 23.2], [6.49, 11.05, 23.93], [4.1, 11.09, 24.14], [3.3, 13.21, 24.49], [1.01, 13.13, 24.59], [4.26, 17.86, 25.14], [0.06, 17.78, 25.24], [0.86, 19.9, 25.58], [3.24, 19.94, 25.79], [4.1, 13.88, 26.53], [6.49, 14.1, 26.53], [0.67, 16.31, 26.89], [3.21, 16.25, 26.81], [0.13, 0.18, 27.83], [4.03, 0.01, 27.91], [2.89, 12.24, 27.9], [0.81, 13.06, 28.48], [-0.04, 16.35, 29.43], [4.18, 17.23, 28.99], [3.15, 19.2, 29.22], [0.94, 18.92, 29.07], [3.77, 13.68, 31.16], [5.79, 15.04, 31.27], [1.98, 16.31, 31.56], [4.86, 17.24, 31.38], [3.46, 19.77, 31.55], [0.62, 18.45, 31.42], [0.57, 12.16, 31.51], [4.41, 11.19, 30.72], [2.77, 7.58, 43.19], [0.86, 8.2, 41.28], [2.77, 7.59, 39.26], [0.86, 8.2, 37.26], [2.81, 7.62, 35.28], [0.87, 8.14, 33.32], [3.91, 5.13, 43.19], [2.0, 5.75, 41.28], [3.91, 5.14, 39.26], [1.99, 5.75, 37.25], [3.94, 5.15, 35.3], [2.02, 5.77, 33.46], [0.09, 6.36, 43.19], [4.68, 6.97, 41.28], [0.09, 6.36, 39.26], [4.68, 6.98, 37.29], [0.03, 6.34, 35.28], [4.63, 6.96, 33.28], [5.06, 2.68, 43.19], [3.15, 3.3, 41.28], [5.06, 2.69, 39.26], [3.14, 3.3, 37.27], [5.07, 2.69, 35.25], [3.11, 3.37, 33.3], [1.24, 3.91, 43.19], [5.82, 4.52, 41.28], [1.24, 3.91, 39.26], [5.81, 4.51, 37.29], [1.18, 3.9, 35.28], [5.72, 4.54, 33.24], [3.53, 19.83, 43.19], [1.62, 20.45, 41.28], [3.53, 19.84, 39.26], [1.64, 20.46, 37.22], [3.58, 19.88, 35.23], [1.69, 20.48, 33.32], [6.21, 0.24, 43.19], [4.3, 0.85, 41.28], [6.2, 0.24, 39.26], [4.3, 0.87, 37.27], [6.2, 0.27, 35.23], [4.38, 0.95, 33.1], [2.39, 1.46, 43.19], [0.48, 2.07, 41.28], [2.38, 1.46, 39.26], [0.47, 2.06, 37.29], [2.4, 1.49, 35.22], [0.49, 2.2, 33.18], [4.68, 17.38, 43.19], [2.77, 18.0, 41.28], [4.68, 17.39, 39.26], [2.76, 18.0, 37.22], [4.66, 17.38, 35.23], [2.74, 17.97, 33.33], [0.86, 18.61, 43.19], [5.44, 19.22, 41.28], [0.86, 18.61, 39.26], [5.44, 19.23, 37.24], [0.83, 18.61, 35.22], [5.44, 19.26, 33.24], [3.15, 13.71, 43.19], [1.24, 14.32, 41.28], [3.15, 13.71, 39.26], [1.25, 14.32, 37.28], [3.14, 13.7, 35.22], [1.2, 14.3, 33.11], [5.82, 14.93, 43.19], [3.91, 15.55, 41.28], [5.82, 14.94, 39.26], [3.9, 15.54, 37.25], [5.84, 14.91, 35.24], [3.88, 15.49, 33.24], [2.0, 16.16, 43.19], [0.09, 16.77, 41.28], [2.0, 16.16, 39.26], [0.08, 16.77, 37.23], [1.98, 16.12, 35.25], [0.01, 16.74, 33.31], [4.3, 11.26, 43.19], [2.39, 11.87, 41.28], [4.29, 11.26, 39.26], [2.4, 11.89, 37.27], [4.3, 11.25, 35.23], [2.45, 11.88, 33.21], [0.48, 12.48, 43.19], [5.06, 13.1, 41.28], [0.47, 12.49, 39.26], [5.07, 13.1, 37.25], [0.53, 12.5, 35.26], [5.17, 13.06, 33.26], [5.44, 8.81, 43.19], [3.53, 9.42, 41.28], [5.44, 8.81, 39.26], [3.53, 9.43, 37.28], [5.41, 8.79, 35.28], [3.46, 9.42, 33.26], [1.62, 10.03, 43.19], [6.21, 10.65, 41.28], [1.62, 10.04, 39.26], [6.21, 10.65, 37.25], [1.66, 10.06, 35.26], [6.26, 10.58, 33.38]], "largest_force_eV_per_A": 0.03}, "notes_on_the_results": {"known_limit": "The crystals have begun to react or mix, which the values include, where atoms have lost at least half of their shortest bonds to their own crystal and are bonded to the other: 2 Se of Cu₂MgSiSe₄ (from Cu to Ti) and 2 Si of Cu₂MgSiSe₄ (from Se to Ti). Against measurements of liquid metals on crystals with a gap, this method's works of separation did worse than predicting no change. They are those of ideal, clean faces, and can be many times the measured ones, above all on diamond, SiC and nitrides.", "warnings": ["The interface has rearranged, moving an atom of Cu in Cu₂MgSiSe₄ by 2.4 Å. The work includes that, and another search could end elsewhere."]}, "run_times": ["structure search with the learned potential PET-MAD and D3 (262 atoms): 571 s on 16 vCPUs (AMD EPYC).", "r²SCAN+rVV10 potentials and edges of a bulk crystal in our DFT code (16 atoms): 14 s on 16 vCPUs (AMD EPYC).", "HSE06 band edges of a bulk crystal in our DFT code (16 atoms): 12 s on 16 vCPUs (Intel Xeon).", "r²SCAN+rVV10 relaxation of a slab in our DFT code (262 atoms): 1,544 s on 60 vCPUs (AMD EPYC).", "r²SCAN+rVV10 single point of a slab in our DFT code (262 atoms): 698 s on 60 vCPUs (AMD EPYC).", "r²SCAN+rVV10 relaxation of a slab in our DFT code, 2 runs (102 to 160 atoms): 171 to 567 s each on 16 vCPUs (Intel Xeon).", "r²SCAN+rVV10 single point of a slab in our DFT code, 2 runs (102 to 160 atoms): 86 to 442 s each on 16 vCPUs (AMD EPYC)."]}